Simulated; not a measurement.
{"material": "Pnma InSbS₃(001) on P-3m1 GeSb₄Te₇(0001)", "family": "junctions of semiconductors and insulators", "design": {"substrate": "GeSb4Te7", "film": "InSbS3", "fit": 1}, "method": "Our DFT code. r²SCAN+rVV10 with PAW at 480 eV and a dipole correction, on two stoichiometric slabs that meet at one interface, in vacuum. A metal's slab is about 12 Å thick, and another's about 18 to 22 Å, or less in the densest crystals. The learned potential PET-MAD, with D3, thins the strained film, relaxes each slab's far face, and searches the placings of a few stored endings. It moves a magnetic metal, and some other magnets, only as a whole, and those thin as a usual metal does. For up to three pairs of endings, DFT then relaxes up to 6 Å on each side of the interface, with the rest of the film rigid, and the same atoms of each slab alone. The values are those of the pair with the highest work of separation less the cost of its two cuts, which is the potential's less what the bare slabs gain in DFT. Band edges are the unstrained bulk crystals' in HSE06, plus spin–orbit shifts from r²SCAN in VASP where an element is as heavy as Cu (in a magnet, only with Se, Br, Te or I). They are lined up by the atoms' potentials in each slab's middle, and followed to the interface along any field there. Where a metal's carriers enter r²SCAN's own bands, they are read just behind the relaxed atoms. The crystals were relaxed once beforehand in VASP's r²SCAN+rVV10, and PET-MAD ranked their faces.", "check_against_measurements": {"summary": "The valence offsets were compared with published measurements on 103 pairs, whatever face was measured, and the conduction offsets on 40, many of them derived from measured gaps. They were 0.91 and 0.93 eV off (root mean square). Half of the valence offsets were within 0.38 eV, but 19 missed by over 1 eV, and the worst by 3.9 eV. Sorted afterwards, those with a face that is said to be made neutral by a partly filled plane, or with a warning of a field, did no better than predicting no change, and those with a gap of over 6 eV were about 1.2 eV off. The work and the dipole are unchecked. About a fifth of the library was added after this comparison: most of its magnets, ordered alloys and semimetals, every crystal of over 24 atoms, and those with Pr, Nd or a noble gas.", "properties": {"valence offset": {"bar": "missed, with a mean error in a change of 0.92 eV, against a bar of 0.35 and 1.76 for predicting no change", "least_change_taken_as_resolved": "0.95 eV"}, "conduction offset": {"bar": "missed, with a mean error in a change of 0.70 eV, against a bar of 0.35 and 1.42 for predicting no change", "least_change_taken_as_resolved": "0.95 eV"}}}, "no_result": "The band edges of bulk GeSb₄Te₇ couldn't be calculated, so no DFT was run on the interface. The electrons did not reach self-consistency.", "run_times": ["r²SCAN+rVV10 potentials and edges of a bulk crystal in our DFT code, 2 runs (12 to 20 atoms): 7 to 17 s each on 16 vCPUs (AMD EPYC, Intel Xeon).", "HSE06 band edges of a bulk crystal in our DFT code, 2 runs (12 to 20 atoms): 15 to 36 s each on 16 vCPUs (AMD EPYC).", "structure search with the learned potential PET-MAD and D3 (228 atoms): 401 s on 16 vCPUs (Intel Xeon)."]}